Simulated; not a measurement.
{"formula": "Ce6TiSi2S14", "space_group": "P3", "property": "band gap", "method": {"name": "HSE06, without phonons or spin–orbit coupling", "program": "dft", "known_error": "In our tests on 44 magnetic insulators of 3d metals, HSE06 missed the measured gap, mostly an edge of absorption, by 0.7 eV on average, and was usually too wide."}, "notes": ["The least direct gap is taken within one spin.", "HSE06's band edges were sought on its k-mesh, at points where the ground state's bands lie at or near their edges, and where its own levels pointed to a narrower gap. So a place that symmetry doesn't fix is usually taken from those bands, and is only rough.", "HSE06 can hold up moments and open a false gap in a compound that is really a metal, as many with one d electron or a mixed valence are.", "Coordinates of k are in the reciprocal axes of the conventional cell.", "The remaining notes are on the crystal's structure and ground state.", "r²SCAN leaves the 4f electron of trivalent Ce at the Fermi level, which can make an insulator a metal. A partly filled 4f shell has several states in r²SCAN, and a calculation can end in one that is up to 0.1 eV per atom above the lowest.", "r²SCAN can choose the wrong magnetic order, or give one to a crystal that really has none."], "caution": "The crystal's structure or ground state is in some doubt; see the notes after the results.", "values": {"band_gap_eV": 1.11, "gap_type": "indirect, but nearly direct", "valence_top_at": "M", "conduction_bottom_at": "near k = (0.67, −0.33, 0.01)", "least_direct_gap_eV": 1.13, "least_direct_gap_at": "near k = (0.67, −0.33, 0.01)"}, "structure": {"cell": {"a": 10.258, "c": 5.771}, "sites": [["Ce", "3d", 0.1254, 0.3564, 0], ["Ce", "3d", 0.3579, 0.2326, 0.5031], ["Ti", "1a", 0, 0, 0.2693], ["Si", "1b", "1/3", "2/3", 0.4125], ["Si", "1c", "2/3", "1/3", 0.9197], ["S", "1b", "1/3", "2/3", 0.776], ["S", "1c", "2/3", "1/3", 0.2832], ["S", "3d", 0.0822, 0.2404, 0.5038], ["S", "3d", 0.1136, 0.5884, 0.274], ["S", "3d", 0.2405, 0.1554, 0.0315], ["S", "3d", 0.5241, 0.1138, 0.7809]], "relaxed_in": "r²SCAN", "starting_structure": "a guess, made by putting other elements into another crystal's structure, and relaxing or resizing it with learned potentials"}, "ground_state": {"method": "r²SCAN", "program": "dft", "energy_above_hull_meV_per_atom": 0, "band_gap_eV": 0.5, "magnetic_order": "ferromagnetic", "kind_of_order_is_decided_in_this_method": false}, "notes_on_the_results": {"notes": ["At their nearest, the two edges' k-points lie 0.20 Å⁻¹ apart.", "Both edges belong to the majority spin.", "The remaining notes are on the crystal's structure and ground state.", "The magnetic order is undecided, since the lowest states are too close to rank with confidence."]}, "run_times": {"this_property": ["HSE06 single point with band energies (23 atoms, 16 k-points, bands at 3 k-points, spin-polarised): 39 min on 16 vCPUs (Intel Xeon)."]}}